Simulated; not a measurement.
{"series": "Diffusion of Cl as an interstitial along grain boundaries of TiN (rock salt)", "what_changes": "the boundary", "about": "These values are gathered from the members' own records, and the series may have further members that aren't given here. A pair of members is compared in the methods that have both. The methods disagree on it if two put it in opposite orders, each by more than any stated margin, and it's otherwise too close to tell if one is within that margin. Signs are counted likewise. A percentage is null where the mean size is within the margin. Agreement between methods doesn't show that they're right.", "quantities": [{"quantity": "migration barrier in the easiest direction, in eV", "methods_and_checks": ["r²SCAN forms and saddles in the DFT code, from a learned potential's search, with the other methods as single points on those structures, scaled to their own lattices. They're at 0 K, with one defect in a small periodic cell. Each migration barrier counts from the lowest state in its own cell, so a boundary that binds the mover can have a higher one than the crystal and still carry more. A migration barrier leaves out the cost of forming the defect. No antisites were sought. Too few measurements could be compared to pass or fail our migration barriers in conducting compounds. The mean error of r²SCAN was 1.56 eV for 3 loosely measured activation energies of guests in films of TiN (205% of their size, with all of ours too high). Such measurements disagree widely, and a film may have open gaps between its grains."], "members": [{"member": "Σ3 (111)[1-10] symmetric tilt boundary", "note": "At the boundary its lowest form is Cl on N and what that has displaced, which in r²SCAN is 2.22 eV under the lowest listed one with no antisite. In the perfect crystal its lowest form is Cl on N and what that has displaced, which in r²SCAN is 2.68 eV under the lowest listed one with no antisite. For Cl as an interstitial, at the boundary: its lowest form has an atom on another element's site, and might come apart. Such forms weren't sought systematically, so other cells may have one that was missed. In r²SCAN, at the relaxations' settings, it lies 2.18 eV under the lowest relaxed form with none, from which its barriers would be that much lower. The relaxed hops of its routes don't pass that form, so its barriers assume equilibrium between the forms, and leaving it may take more. For Cl as an interstitial, at the boundary: its route along [1-10] passes a form with an atom on another element's site, and such routes weren't sought systematically. For Cl as an interstitial, at the boundary: its lowest form also has N of the clean cell over 0.7 Å from any site, as when the guest pushes an atom aside or takes its place.", "r²SCAN": 2.61, "PBEsol": 2.29, "RPBE": 2.25}, {"member": "Σ5 (210)[001] symmetric tilt boundary", "note": "In the perfect crystal its lowest form is Cl on N and what that has displaced, which in r²SCAN is 2.68 eV under the lowest listed one with no antisite.", "r²SCAN": 0.08, "PBEsol": 0.09, "RPBE": 0.04}, {"member": "Σ5 (310)[001] symmetric tilt boundary", "note": "At the boundary its lowest form is Cl on N and what that has displaced, which in r²SCAN is 1.93 eV under the lowest listed one with no antisite. In the perfect crystal its lowest form is Cl on N and what that has displaced, which in r²SCAN is 2.68 eV under the lowest listed one with no antisite. For Cl as an interstitial, at the boundary: its lowest form has an atom on another element's site, and might come apart. Such forms weren't sought systematically, so other cells may have one that was missed. In r²SCAN, at the relaxations' settings, it lies 1.89 eV under the lowest relaxed form with none, from which its barriers would be that much lower. For Cl as an interstitial, at the boundary: its route along [1-30] passes a form with an atom on another element's site, and such routes weren't sought systematically. For Cl as an interstitial, at the boundary: its lowest form also has N of the clean cell over 0.7 Å from any site, as when the guest pushes an atom aside or takes its place.", "r²SCAN": 3.12, "PBEsol": 2.95, "RPBE": 2.69}, {"member": "Σ13 (510)[001] symmetric tilt boundary", "note": "In the perfect crystal its lowest form is Cl on N and what that has displaced, which in r²SCAN is 2.68 eV under the lowest listed one with no antisite.", "r²SCAN": 0.1, "PBEsol": 0.1, "RPBE": 0.11}, {"member": "Σ3 (112)[1-10] symmetric tilt boundary", "note": "At the boundary its lowest form is Cl on N and what that has displaced, which in r²SCAN is 2.70 eV under the lowest listed one with no antisite. In the perfect crystal its lowest form is Cl on N and what that has displaced, which in r²SCAN is 2.68 eV under the lowest listed one with no antisite. For Cl as an interstitial, at the boundary: its lowest form has an atom on another element's site, and might come apart. Such forms weren't sought systematically, so other cells may have one that was missed. In r²SCAN, at the relaxations' settings, it lies 2.69 eV under the lowest relaxed form with none, from which its barriers would be that much lower. For Cl as an interstitial, at the boundary: its route along [1-10] passes a form with an atom on another element's site, and such routes weren't sought systematically. For Cl as an interstitial, at the boundary: its lowest form also has N of the clean cell over 0.7 Å from any site, as when the guest pushes an atom aside or takes its place.", "r²SCAN": 2.63, "PBEsol": 2.16, "RPBE": 2.21}], "agreement": {"margin": 0.05, "all methods": {"on_each_member's_sign": {"agree": 4, "disagree": 0, "too_close_to_tell": 1}, "on_each_pair's_order": {"agree": 8, "disagree": 0, "too_close_to_tell": 2}}, "PBEsol against r²SCAN": {"on_each_member's_sign": {"agree": 5, "disagree": 0}, "on_each_pair's_order": {"agree": 8, "disagree": 0, "too_close_to_tell": 2}, "mean_difference": -0.19, "mean_absolute_difference_as_percent_of_the_mean_size": 11.4, "mean_absolute_difference_in_changes_between_members_as_percent_of_their_mean_size": 14.9}, "RPBE against r²SCAN": {"on_each_member's_sign": {"agree": 4, "disagree": 0, "too_close_to_tell": 1}, "on_each_pair's_order": {"agree": 8, "disagree": 0, "too_close_to_tell": 2}, "mean_difference": -0.248, "mean_absolute_difference_as_percent_of_the_mean_size": 14.8, "mean_absolute_difference_in_changes_between_members_as_percent_of_their_mean_size": 14.6}}}, {"quantity": "segregation energy of the lowest state, in eV (negative where it's bound)", "methods_and_checks": ["r²SCAN forms and saddles in the DFT code, from a learned potential's search, with the other methods as single points on those structures, scaled to their own lattices. They're at 0 K, with one defect in a small periodic cell. Each migration barrier counts from the lowest state in its own cell, so a boundary that binds the mover can have a higher one than the crystal and still carry more. A migration barrier leaves out the cost of forming the defect. No antisites were sought. Too few measurements could be compared to pass or fail our migration barriers in conducting compounds. The mean error of r²SCAN was 1.56 eV for 3 loosely measured activation energies of guests in films of TiN (205% of their size, with all of ours too high). Such measurements disagree widely, and a film may have open gaps between its grains. The perfect crystal's energy, from which a segregation energy counts, is corrected to a cell of 432 sites, by r²SCAN's change there, in every method. "], "members": [{"member": "Σ3 (111)[1-10] symmetric tilt boundary", "note": "At the boundary its lowest form is Cl on N and what that has displaced, which in r²SCAN is 2.22 eV under the lowest listed one with no antisite. In the perfect crystal its lowest form is Cl on N and what that has displaced, which in r²SCAN is 2.68 eV under the lowest listed one with no antisite. For Cl as an interstitial, at the boundary: its lowest form has an atom on another element's site, and might come apart. Such forms weren't sought systematically, so other cells may have one that was missed. In r²SCAN, at the relaxations' settings, it lies 2.18 eV under the lowest relaxed form with none, from which its barriers would be that much lower. The relaxed hops of its routes don't pass that form, so its barriers assume equilibrium between the forms, and leaving it may take more. For Cl as an interstitial, at the boundary: its route along [1-10] passes a form with an atom on another element's site, and such routes weren't sought systematically. For Cl as an interstitial, at the boundary: its lowest form also has N of the clean cell over 0.7 Å from any site, as when the guest pushes an atom aside or takes its place. For Cl as an interstitial, in the perfect crystal: its lowest form has an atom on another element's site, and might come apart. Such forms weren't sought systematically, so other cells may have one that was missed. In r²SCAN, at the relaxations' settings, it lies 2.63 eV under the lowest relaxed form with none, from which its barriers would be that much lower. For Cl as an interstitial, in the perfect crystal: its route in any direction passes a form with an atom on another element's site, and such routes weren't sought systematically. For Cl as an interstitial, in the perfect crystal: its lowest form also has N of the clean cell over 0.7 Å from any site, as when the guest pushes an atom aside or takes its place.", "r²SCAN": -1.0, "PBEsol": -0.61, "RPBE": -0.7}, {"member": "Σ5 (210)[001] symmetric tilt boundary", "note": "In the perfect crystal its lowest form is Cl on N and what that has displaced, which in r²SCAN is 2.68 eV under the lowest listed one with no antisite. For Cl as an interstitial, in the perfect crystal: its lowest form has an atom on another element's site, and might come apart. Such forms weren't sought systematically, so other cells may have one that was missed. In r²SCAN, at the relaxations' settings, it lies 2.63 eV under the lowest relaxed form with none, from which its barriers would be that much lower. For Cl as an interstitial, in the perfect crystal: its route in any direction passes a form with an atom on another element's site, and such routes weren't sought systematically. For Cl as an interstitial, in the perfect crystal: its lowest form also has N of the clean cell over 0.7 Å from any site, as when the guest pushes an atom aside or takes its place.", "r²SCAN": -8.51, "PBEsol": -8.15, "RPBE": -7.57}, {"member": "Σ5 (310)[001] symmetric tilt boundary", "note": "At the boundary its lowest form is Cl on N and what that has displaced, which in r²SCAN is 1.93 eV under the lowest listed one with no antisite. In the perfect crystal its lowest form is Cl on N and what that has displaced, which in r²SCAN is 2.68 eV under the lowest listed one with no antisite. For Cl as an interstitial, at the boundary: its lowest form has an atom on another element's site, and might come apart. Such forms weren't sought systematically, so other cells may have one that was missed. In r²SCAN, at the relaxations' settings, it lies 1.89 eV under the lowest relaxed form with none, from which its barriers would be that much lower. For Cl as an interstitial, at the boundary: its route along [1-30] passes a form with an atom on another element's site, and such routes weren't sought systematically. For Cl as an interstitial, at the boundary: its lowest form also has N of the clean cell over 0.7 Å from any site, as when the guest pushes an atom aside or takes its place. For Cl as an interstitial, in the perfect crystal: its lowest form has an atom on another element's site, and might come apart. Such forms weren't sought systematically, so other cells may have one that was missed. In r²SCAN, at the relaxations' settings, it lies 2.63 eV under the lowest relaxed form with none, from which its barriers would be that much lower. For Cl as an interstitial, in the perfect crystal: its route in any direction passes a form with an atom on another element's site, and such routes weren't sought systematically. For Cl as an interstitial, in the perfect crystal: its lowest form also has N of the clean cell over 0.7 Å from any site, as when the guest pushes an atom aside or takes its place.", "r²SCAN": -6.93, "PBEsol": -6.53, "RPBE": -6.34}, {"member": "Σ13 (510)[001] symmetric tilt boundary", "note": "In the perfect crystal its lowest form is Cl on N and what that has displaced, which in r²SCAN is 2.68 eV under the lowest listed one with no antisite. For Cl as an interstitial, in the perfect crystal: its lowest form has an atom on another element's site, and might come apart. Such forms weren't sought systematically, so other cells may have one that was missed. In r²SCAN, at the relaxations' settings, it lies 2.63 eV under the lowest relaxed form with none, from which its barriers would be that much lower. For Cl as an interstitial, in the perfect crystal: its route in any direction passes a form with an atom on another element's site, and such routes weren't sought systematically. For Cl as an interstitial, in the perfect crystal: its lowest form also has N of the clean cell over 0.7 Å from any site, as when the guest pushes an atom aside or takes its place.", "r²SCAN": -10.95, "PBEsol": -10.38, "RPBE": -9.92}, {"member": "Σ3 (112)[1-10] symmetric tilt boundary", "note": "At the boundary its lowest form is Cl on N and what that has displaced, which in r²SCAN is 2.70 eV under the lowest listed one with no antisite. In the perfect crystal its lowest form is Cl on N and what that has displaced, which in r²SCAN is 2.68 eV under the lowest listed one with no antisite. For Cl as an interstitial, at the boundary: its lowest form has an atom on another element's site, and might come apart. Such forms weren't sought systematically, so other cells may have one that was missed. In r²SCAN, at the relaxations' settings, it lies 2.69 eV under the lowest relaxed form with none, from which its barriers would be that much lower. For Cl as an interstitial, at the boundary: its route along [1-10] passes a form with an atom on another element's site, and such routes weren't sought systematically. For Cl as an interstitial, at the boundary: its lowest form also has N of the clean cell over 0.7 Å from any site, as when the guest pushes an atom aside or takes its place. For Cl as an interstitial, in the perfect crystal: its lowest form has an atom on another element's site, and might come apart. Such forms weren't sought systematically, so other cells may have one that was missed. In r²SCAN, at the relaxations' settings, it lies 2.63 eV under the lowest relaxed form with none, from which its barriers would be that much lower. For Cl as an interstitial, in the perfect crystal: its route in any direction passes a form with an atom on another element's site, and such routes weren't sought systematically. For Cl as an interstitial, in the perfect crystal: its lowest form also has N of the clean cell over 0.7 Å from any site, as when the guest pushes an atom aside or takes its place.", "r²SCAN": -7.47, "PBEsol": -7.0, "RPBE": -6.84}], "agreement": {"margin": 0.05, "all methods": {"on_each_member's_sign": {"agree": 5, "disagree": 0}, "on_each_pair's_order": {"agree": 10, "disagree": 0}}, "PBEsol against r²SCAN": {"on_each_member's_sign": {"agree": 5, "disagree": 0}, "on_each_pair's_order": {"agree": 10, "disagree": 0}, "mean_difference": 0.438, "mean_absolute_difference_as_percent_of_the_mean_size": 6.3, "mean_absolute_difference_in_changes_between_members_as_percent_of_their_mean_size": 2.3}, "RPBE against r²SCAN": {"on_each_member's_sign": {"agree": 5, "disagree": 0}, "on_each_pair's_order": {"agree": 10, "disagree": 0}, "mean_difference": 0.698, "mean_absolute_difference_as_percent_of_the_mean_size": 10.0, "mean_absolute_difference_in_changes_between_members_as_percent_of_their_mean_size": 8.4}}}, {"quantity": "migration barrier in the easiest direction less the perfect crystal's, in eV", "methods_and_checks": ["r²SCAN forms and saddles in the DFT code, from a learned potential's search, with the other methods as single points on those structures, scaled to their own lattices. They're at 0 K, with one defect in a small periodic cell. Each migration barrier counts from the lowest state in its own cell, so a boundary that binds the mover can have a higher one than the crystal and still carry more. A migration barrier leaves out the cost of forming the defect. No antisites were sought. Too few measurements could be compared to pass or fail our migration barriers in conducting compounds. The mean error of r²SCAN was 1.56 eV for 3 loosely measured activation energies of guests in films of TiN (205% of their size, with all of ours too high). Such measurements disagree widely, and a film may have open gaps between its grains."], "members": [{"member": "Σ3 (111)[1-10] symmetric tilt boundary", "note": "At the boundary its lowest form is Cl on N and what that has displaced, which in r²SCAN is 2.22 eV under the lowest listed one with no antisite. In the perfect crystal its lowest form is Cl on N and what that has displaced, which in r²SCAN is 2.68 eV under the lowest listed one with no antisite. For Cl as an interstitial, at the boundary: its lowest form has an atom on another element's site, and might come apart. Such forms weren't sought systematically, so other cells may have one that was missed. In r²SCAN, at the relaxations' settings, it lies 2.18 eV under the lowest relaxed form with none, from which its barriers would be that much lower. The relaxed hops of its routes don't pass that form, so its barriers assume equilibrium between the forms, and leaving it may take more. For Cl as an interstitial, at the boundary: its route along [1-10] passes a form with an atom on another element's site, and such routes weren't sought systematically. For Cl as an interstitial, at the boundary: its lowest form also has N of the clean cell over 0.7 Å from any site, as when the guest pushes an atom aside or takes its place. For Cl as an interstitial, in the perfect crystal: its lowest form has an atom on another element's site, and might come apart. Such forms weren't sought systematically, so other cells may have one that was missed. In r²SCAN, at the relaxations' settings, it lies 2.63 eV under the lowest relaxed form with none, from which its barriers would be that much lower. For Cl as an interstitial, in the perfect crystal: its route in any direction passes a form with an atom on another element's site, and such routes weren't sought systematically. For Cl as an interstitial, in the perfect crystal: its lowest form also has N of the clean cell over 0.7 Å from any site, as when the guest pushes an atom aside or takes its place.", "r²SCAN": -0.21, "PBEsol": -0.57, "RPBE": -0.33}, {"member": "Σ5 (210)[001] symmetric tilt boundary", "note": "In the perfect crystal its lowest form is Cl on N and what that has displaced, which in r²SCAN is 2.68 eV under the lowest listed one with no antisite. For Cl as an interstitial, in the perfect crystal: its lowest form has an atom on another element's site, and might come apart. Such forms weren't sought systematically, so other cells may have one that was missed. In r²SCAN, at the relaxations' settings, it lies 2.63 eV under the lowest relaxed form with none, from which its barriers would be that much lower. For Cl as an interstitial, in the perfect crystal: its route in any direction passes a form with an atom on another element's site, and such routes weren't sought systematically. For Cl as an interstitial, in the perfect crystal: its lowest form also has N of the clean cell over 0.7 Å from any site, as when the guest pushes an atom aside or takes its place.", "r²SCAN": -2.73, "PBEsol": -2.77, "RPBE": -2.54}, {"member": "Σ5 (310)[001] symmetric tilt boundary", "note": "At the boundary its lowest form is Cl on N and what that has displaced, which in r²SCAN is 1.93 eV under the lowest listed one with no antisite. In the perfect crystal its lowest form is Cl on N and what that has displaced, which in r²SCAN is 2.68 eV under the lowest listed one with no antisite. For Cl as an interstitial, at the boundary: its lowest form has an atom on another element's site, and might come apart. Such forms weren't sought systematically, so other cells may have one that was missed. In r²SCAN, at the relaxations' settings, it lies 1.89 eV under the lowest relaxed form with none, from which its barriers would be that much lower. For Cl as an interstitial, at the boundary: its route along [1-30] passes a form with an atom on another element's site, and such routes weren't sought systematically. For Cl as an interstitial, at the boundary: its lowest form also has N of the clean cell over 0.7 Å from any site, as when the guest pushes an atom aside or takes its place. For Cl as an interstitial, in the perfect crystal: its lowest form has an atom on another element's site, and might come apart. Such forms weren't sought systematically, so other cells may have one that was missed. In r²SCAN, at the relaxations' settings, it lies 2.63 eV under the lowest relaxed form with none, from which its barriers would be that much lower. For Cl as an interstitial, in the perfect crystal: its route in any direction passes a form with an atom on another element's site, and such routes weren't sought systematically. For Cl as an interstitial, in the perfect crystal: its lowest form also has N of the clean cell over 0.7 Å from any site, as when the guest pushes an atom aside or takes its place.", "r²SCAN": 0.31, "PBEsol": 0.1, "RPBE": 0.11}, {"member": "Σ13 (510)[001] symmetric tilt boundary", "note": "In the perfect crystal its lowest form is Cl on N and what that has displaced, which in r²SCAN is 2.68 eV under the lowest listed one with no antisite. For Cl as an interstitial, in the perfect crystal: its lowest form has an atom on another element's site, and might come apart. Such forms weren't sought systematically, so other cells may have one that was missed. In r²SCAN, at the relaxations' settings, it lies 2.63 eV under the lowest relaxed form with none, from which its barriers would be that much lower. For Cl as an interstitial, in the perfect crystal: its route in any direction passes a form with an atom on another element's site, and such routes weren't sought systematically. For Cl as an interstitial, in the perfect crystal: its lowest form also has N of the clean cell over 0.7 Å from any site, as when the guest pushes an atom aside or takes its place.", "r²SCAN": -2.72, "PBEsol": -2.76, "RPBE": -2.47}, {"member": "Σ3 (112)[1-10] symmetric tilt boundary", "note": "At the boundary its lowest form is Cl on N and what that has displaced, which in r²SCAN is 2.70 eV under the lowest listed one with no antisite. In the perfect crystal its lowest form is Cl on N and what that has displaced, which in r²SCAN is 2.68 eV under the lowest listed one with no antisite. For Cl as an interstitial, at the boundary: its lowest form has an atom on another element's site, and might come apart. Such forms weren't sought systematically, so other cells may have one that was missed. In r²SCAN, at the relaxations' settings, it lies 2.69 eV under the lowest relaxed form with none, from which its barriers would be that much lower. For Cl as an interstitial, at the boundary: its route along [1-10] passes a form with an atom on another element's site, and such routes weren't sought systematically. For Cl as an interstitial, at the boundary: its lowest form also has N of the clean cell over 0.7 Å from any site, as when the guest pushes an atom aside or takes its place. For Cl as an interstitial, in the perfect crystal: its lowest form has an atom on another element's site, and might come apart. Such forms weren't sought systematically, so other cells may have one that was missed. In r²SCAN, at the relaxations' settings, it lies 2.63 eV under the lowest relaxed form with none, from which its barriers would be that much lower. For Cl as an interstitial, in the perfect crystal: its route in any direction passes a form with an atom on another element's site, and such routes weren't sought systematically. For Cl as an interstitial, in the perfect crystal: its lowest form also has N of the clean cell over 0.7 Å from any site, as when the guest pushes an atom aside or takes its place.", "r²SCAN": -0.18, "PBEsol": -0.7, "RPBE": -0.36}], "agreement": {"margin": 0.05, "all methods": {"on_each_member's_sign": {"agree": 5, "disagree": 0}, "on_each_pair's_order": {"agree": 8, "disagree": 0, "too_close_to_tell": 2}}, "PBEsol against r²SCAN": {"on_each_member's_sign": {"agree": 5, "disagree": 0}, "on_each_pair's_order": {"agree": 8, "disagree": 0, "too_close_to_tell": 2}, "mean_difference": -0.234, "mean_absolute_difference_as_percent_of_the_mean_size": 19.0, "mean_absolute_difference_in_changes_between_members_as_percent_of_their_mean_size": 14.8}, "RPBE against r²SCAN": {"on_each_member's_sign": {"agree": 5, "disagree": 0}, "on_each_pair's_order": {"agree": 8, "disagree": 0, "too_close_to_tell": 2}, "mean_difference": -0.012, "mean_absolute_difference_as_percent_of_the_mean_size": 15.3, "mean_absolute_difference_in_changes_between_members_as_percent_of_their_mean_size": 14.7}}}, {"quantity": "activation energy of that mover's dilute flux in the easiest direction less the perfect crystal's, in eV (with the segregation energy counted)", "methods_and_checks": ["r²SCAN forms and saddles in the DFT code, from a learned potential's search, with the other methods as single points on those structures, scaled to their own lattices. They're at 0 K, with one defect in a small periodic cell. Each migration barrier counts from the lowest state in its own cell, so a boundary that binds the mover can have a higher one than the crystal and still carry more. A migration barrier leaves out the cost of forming the defect. No antisites were sought. Too few measurements could be compared to pass or fail our migration barriers in conducting compounds. The mean error of r²SCAN was 1.56 eV for 3 loosely measured activation energies of guests in films of TiN (205% of their size, with all of ours too high). Such measurements disagree widely, and a film may have open gaps between its grains. The perfect crystal's energy, from which a segregation energy counts, is corrected to a cell of 432 sites, by r²SCAN's change there, in every method. "], "members": [{"member": "Σ3 (111)[1-10] symmetric tilt boundary", "note": "At the boundary its lowest form is Cl on N and what that has displaced, which in r²SCAN is 2.22 eV under the lowest listed one with no antisite. In the perfect crystal its lowest form is Cl on N and what that has displaced, which in r²SCAN is 2.68 eV under the lowest listed one with no antisite. For Cl as an interstitial, at the boundary: its lowest form has an atom on another element's site, and might come apart. Such forms weren't sought systematically, so other cells may have one that was missed. In r²SCAN, at the relaxations' settings, it lies 2.18 eV under the lowest relaxed form with none, from which its barriers would be that much lower. The relaxed hops of its routes don't pass that form, so its barriers assume equilibrium between the forms, and leaving it may take more. For Cl as an interstitial, at the boundary: its route along [1-10] passes a form with an atom on another element's site, and such routes weren't sought systematically. For Cl as an interstitial, at the boundary: its lowest form also has N of the clean cell over 0.7 Å from any site, as when the guest pushes an atom aside or takes its place. For Cl as an interstitial, in the perfect crystal: its lowest form has an atom on another element's site, and might come apart. Such forms weren't sought systematically, so other cells may have one that was missed. In r²SCAN, at the relaxations' settings, it lies 2.63 eV under the lowest relaxed form with none, from which its barriers would be that much lower. For Cl as an interstitial, in the perfect crystal: its route in any direction passes a form with an atom on another element's site, and such routes weren't sought systematically. For Cl as an interstitial, in the perfect crystal: its lowest form also has N of the clean cell over 0.7 Å from any site, as when the guest pushes an atom aside or takes its place.", "r²SCAN": -1.21, "PBEsol": -1.18, "RPBE": -1.03}, {"member": "Σ5 (210)[001] symmetric tilt boundary", "note": "In the perfect crystal its lowest form is Cl on N and what that has displaced, which in r²SCAN is 2.68 eV under the lowest listed one with no antisite. For Cl as an interstitial, in the perfect crystal: its lowest form has an atom on another element's site, and might come apart. Such forms weren't sought systematically, so other cells may have one that was missed. In r²SCAN, at the relaxations' settings, it lies 2.63 eV under the lowest relaxed form with none, from which its barriers would be that much lower. For Cl as an interstitial, in the perfect crystal: its route in any direction passes a form with an atom on another element's site, and such routes weren't sought systematically. For Cl as an interstitial, in the perfect crystal: its lowest form also has N of the clean cell over 0.7 Å from any site, as when the guest pushes an atom aside or takes its place.", "r²SCAN": -11.25, "PBEsol": -10.92, "RPBE": -10.11}, {"member": "Σ5 (310)[001] symmetric tilt boundary", "note": "At the boundary its lowest form is Cl on N and what that has displaced, which in r²SCAN is 1.93 eV under the lowest listed one with no antisite. In the perfect crystal its lowest form is Cl on N and what that has displaced, which in r²SCAN is 2.68 eV under the lowest listed one with no antisite. For Cl as an interstitial, at the boundary: its lowest form has an atom on another element's site, and might come apart. Such forms weren't sought systematically, so other cells may have one that was missed. In r²SCAN, at the relaxations' settings, it lies 1.89 eV under the lowest relaxed form with none, from which its barriers would be that much lower. For Cl as an interstitial, at the boundary: its route along [1-30] passes a form with an atom on another element's site, and such routes weren't sought systematically. For Cl as an interstitial, at the boundary: its lowest form also has N of the clean cell over 0.7 Å from any site, as when the guest pushes an atom aside or takes its place. For Cl as an interstitial, in the perfect crystal: its lowest form has an atom on another element's site, and might come apart. Such forms weren't sought systematically, so other cells may have one that was missed. In r²SCAN, at the relaxations' settings, it lies 2.63 eV under the lowest relaxed form with none, from which its barriers would be that much lower. For Cl as an interstitial, in the perfect crystal: its route in any direction passes a form with an atom on another element's site, and such routes weren't sought systematically. For Cl as an interstitial, in the perfect crystal: its lowest form also has N of the clean cell over 0.7 Å from any site, as when the guest pushes an atom aside or takes its place.", "r²SCAN": -6.62, "PBEsol": -6.44, "RPBE": -6.23}, {"member": "Σ13 (510)[001] symmetric tilt boundary", "note": "In the perfect crystal its lowest form is Cl on N and what that has displaced, which in r²SCAN is 2.68 eV under the lowest listed one with no antisite. For Cl as an interstitial, in the perfect crystal: its lowest form has an atom on another element's site, and might come apart. Such forms weren't sought systematically, so other cells may have one that was missed. In r²SCAN, at the relaxations' settings, it lies 2.63 eV under the lowest relaxed form with none, from which its barriers would be that much lower. For Cl as an interstitial, in the perfect crystal: its route in any direction passes a form with an atom on another element's site, and such routes weren't sought systematically. For Cl as an interstitial, in the perfect crystal: its lowest form also has N of the clean cell over 0.7 Å from any site, as when the guest pushes an atom aside or takes its place.", "r²SCAN": -13.67, "PBEsol": -13.14, "RPBE": -12.38}, {"member": "Σ3 (112)[1-10] symmetric tilt boundary", "note": "At the boundary its lowest form is Cl on N and what that has displaced, which in r²SCAN is 2.70 eV under the lowest listed one with no antisite. In the perfect crystal its lowest form is Cl on N and what that has displaced, which in r²SCAN is 2.68 eV under the lowest listed one with no antisite. For Cl as an interstitial, at the boundary: its lowest form has an atom on another element's site, and might come apart. Such forms weren't sought systematically, so other cells may have one that was missed. In r²SCAN, at the relaxations' settings, it lies 2.69 eV under the lowest relaxed form with none, from which its barriers would be that much lower. For Cl as an interstitial, at the boundary: its route along [1-10] passes a form with an atom on another element's site, and such routes weren't sought systematically. For Cl as an interstitial, at the boundary: its lowest form also has N of the clean cell over 0.7 Å from any site, as when the guest pushes an atom aside or takes its place. For Cl as an interstitial, in the perfect crystal: its lowest form has an atom on another element's site, and might come apart. Such forms weren't sought systematically, so other cells may have one that was missed. In r²SCAN, at the relaxations' settings, it lies 2.63 eV under the lowest relaxed form with none, from which its barriers would be that much lower. For Cl as an interstitial, in the perfect crystal: its route in any direction passes a form with an atom on another element's site, and such routes weren't sought systematically. For Cl as an interstitial, in the perfect crystal: its lowest form also has N of the clean cell over 0.7 Å from any site, as when the guest pushes an atom aside or takes its place.", "r²SCAN": -7.66, "PBEsol": -7.7, "RPBE": -7.2}], "agreement": {"margin": 0.05, "all methods": {"on_each_member's_sign": {"agree": 5, "disagree": 0}, "on_each_pair's_order": {"agree": 10, "disagree": 0}}, "PBEsol against r²SCAN": {"on_each_member's_sign": {"agree": 5, "disagree": 0}, "on_each_pair's_order": {"agree": 10, "disagree": 0}, "mean_difference": 0.206, "mean_absolute_difference_as_percent_of_the_mean_size": 2.7, "mean_absolute_difference_in_changes_between_members_as_percent_of_their_mean_size": 4.9}, "RPBE against r²SCAN": {"on_each_member's_sign": {"agree": 5, "disagree": 0}, "on_each_pair's_order": {"agree": 10, "disagree": 0}, "mean_difference": 0.692, "mean_absolute_difference_as_percent_of_the_mean_size": 8.6, "mean_absolute_difference_in_changes_between_members_as_percent_of_their_mean_size": 10.1}}}]}